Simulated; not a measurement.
{"formula": "MgNb4S8", "space_group": "P6_3/mmc", "property": "plasma frequency and Fermi velocity", "method": {"name": "r²SCAN", "program": "The DFT code and BoltzTraP2 26.3.1", "known_error": "In our tests on 28 metals, its plasma frequencies missed the measured ones by 13% in the median and were mostly too high, most of all in the magnets Fe and FeSn, at 1.7 and 2.6 times the measured."}, "notes": ["BoltzTraP2 interpolated the bands from 4065 irreducible k-points. The sums over the Fermi surface are at 300 K, without spin–orbit coupling. The plasma frequency is Drude's, unscreened. All electrons are taken to have one mean free path λ, which isn't calculated. Correlations that make electrons heavier are left out.", "These are the figures of the magnetic order that is given, and can change much with that order."], "caution": "The crystal's structure or ground state is in some doubt; see the notes after the results.", "values": {"plasma_frequency_eV": 1.73, "rms_fermi_velocity_1e5_m_per_s": 2.56, "resistivity_times_mean_free_path_1e-16_ohm_m2": 45.6, "lowest_plasma_frequency_eV": 0.65, "highest_plasma_frequency_eV": 2.07, "resistivity_times_mean_free_path_along_best_axis_1e-16_ohm_m2": 32.2, "resistivity_times_mean_free_path_along_worst_axis_1e-16_ohm_m2": 273, "spin_polarisation_of_current_percent": 69}, "structure": {"cell": {"a": 6.719, "c": 12.858}, "sites": [["Mg", "2a", 0, 0, 0], ["Nb", "2b", 0, 0, 0.25], ["Nb", "6h", 0.4935, 0.987, 0.25], ["S", "4f", "1/3", "2/3", 0.1265], ["S", "12k", 0.1679, 0.3358, 0.6297]], "relaxed_in": "r²SCAN", "starting_structure": "a guess, made by putting other elements into another crystal's structure, and relaxing or resizing it with learned potentials"}, "ground_state": {"method": "r²SCAN", "program": "dft", "energy_above_hull_meV_per_atom": 0, "magnetic_order": "ferromagnetic", "kind_of_order_is_decided_in_this_method": false}, "notes_on_the_results": {"notes": ["The plasma frequency is 2.07 eV in the ab plane and 0.65 along c, with a root mean square of 1.73.", "The resistivity times λ is 32.2 × 10⁻¹⁶ Ω m² in the ab plane and 273 along c, with a harmonic mean of 45.6.", "The mean plasma frequency is 1.59 eV for the majority spin and 0.68 eV for the minority spin, which add in squares. In these sums the two spins have 0.22 and 0.12 states per eV and atom, with root-mean-square velocities of 2.94 and 1.68 × 10⁵ m/s. With one relaxation time, the current's spin polarisation is 69%, in favour of the majority spin.", "The remaining notes are on the crystal's structure and ground state.", "The magnetic order is undecided, since the lowest states are too close to rank with confidence. DFT often gives a metal weak moments that the real one lacks, so this one's may not be real."]}, "run_times": {"this_property": ["r²SCAN single point with band energies, 25 runs (26 atoms, 256 k-points, spin-polarised): from 39 s (bands at 24 k-points) to 2.5 min (bands at 452 k-points) on 16 vCPUs (AMD EPYC), summing to 44 min.", "BoltzTraP2, band interpolation and Boltzmann transport, 6 runs (26 atoms, 16 bands): from 3 s (24 irreducible k-points) to 36 s (1,540 irreducible k-points) on 4 vCPUs (AMD EPYC), summing to 61 s.", "BoltzTraP2, band interpolation and Boltzmann transport (26 atoms, 16 bands, 4,065 irreducible k-points): 2.1 min on 32 vCPUs (AMD EPYC).", "Together these used 13 vCPU-hours."]}}